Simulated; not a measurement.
{"formula": "Ca8Rh4B", "space_group": "Fd-3m", "property": "orbital make-up of the electronic states", "method": {"name": "r²SCAN, with Löwdin's projections of the states", "program": "our DFT code", "known_error": "In our tests on 61 crystals, our DFT code and VASP agreed within 0.05 eV on a centre and 1 point on a share nine times in ten, but another choice of orbitals often changes a share by 10 to 60% of itself, and typically moves a centre by 0.1 eV, or by 0.3 for an early metal's d and 0.7 for a metal's p."}, "notes": ["Our DFT code projects the states on free atoms' orbitals, made orthogonal by Löwdin's method, and our own script averages over energy, so counts and shares are approximate."], "caution": "The crystal's structure or ground state is in some doubt; see the notes after the results.", "structure": {"origin_choice": 2, "cell": {"a": 13.633}, "sites": [["Ca", "16c", 0, 0, 0], ["Ca", "48f", 0.424, 0.125, 0.125], ["Rh", "32e", 0.2123, 0.2123, 0.2123], ["B", "8a", 0.125, 0.125, 0.125]], "relaxed_in": "r²SCAN", "starting_structure": "a guess, made by putting other elements into another crystal's structure, and relaxing or resizing it with learned potentials"}, "values": {"filled_shells": null, "shares_at_the_fermi_level_percent": null}, "ground_state": {"method": "r²SCAN", "program": "our DFT code", "energy_above_hull_meV_per_atom": 46, "magnetic_order": "ferromagnetic", "kind_of_order_is_decided_in_this_method": false}, "notes_on_the_results": {"notes": ["A run for this analysis departs from the ground state's: a moment differs by 0.31 μB. So one of the two isn't converged, or they are in different states. For that reason its figures, which follow, don't count as the crystal's values. Filled states per atom, of the shells that this analysis covers, with their centre, and in brackets their mean energies around the 10% and the 90% mark: Rh 4d, 8.8 electrons at −1.88 eV (−3.30 to −1.14); B 2p, 2.4 electrons at −3.97 eV (−4.28 to −1.91). Energies are from the Fermi level, and states are counted down to −12 eV, or −17 for B 2p. A shell may have gaps between its marks, and a little weight in a distant band can pull either one far out.", "A run for this analysis departs from the ground state's: a moment differs by 0.31 μB. So one of the two isn't converged, or they are in different states. For that reason its figures, which follow, don't count as the crystal's values. States at the Fermi level, per eV and per atom of each element: Ca 3d 0.382, Rh 4d 0.247 and B 2p 0.247. So the states there are 48% Ca 3d, 15% Rh 4d, 4% B 2p and 33% in other orbitals. The d shell of Ca is wide enough to take in part of its neighbours' states, so its share can be too high. All the states, of both spins, per eV and atom: 0.492 at the Fermi level. Below it they average 0.592 over 0.3 eV and 0.825 over 1.5 eV, and above it 0.389 and 0.617. Within 1.5 eV of the Fermi level, and averaged over about 0.1 eV, that density is highest (1.94) at −1.30 eV, and stays above half of that from −2.58 to −1.07 eV, which reaches beyond those 1.5 eV. It is lowest (0.057) at +1.25 eV.", "The remaining notes are on the crystal's structure and ground state.", "The magnetic order is undecided, since a rougher run with opposed spins, which are slight within the atomic spheres, ended near or below parallel spins and wasn't followed up. DFT often gives a metal weak moments that the real one lacks, so this one's may not be real."]}, "run_times": {"this_property": ["Our DFT code, r²SCAN single point with density of states, 4 runs (26 atoms, 9×9×9 k-mesh for the density of states, spin-polarised): from 2.8 min (5×5×5 k-mesh) to 6.1 min (7×7×7 k-mesh) on 16 vCPUs (Intel Xeon), summing to 18 min.", "Of these, the runs added for the analysis of the shells (methods run: r²SCAN) used 2.4 vCPU-hours.", "Of these, the runs added for the analysis of the Fermi level (methods run: r²SCAN) used 2.4 vCPU-hours.", "A calculation may also rest on runs that weren't added for it."]}}